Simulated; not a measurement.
{"material": "Pm-3m TbZn(110) on Pnma SnS(100)", "family": "metals on semiconductors and insulators", "design": {"substrate": "SnS", "film": "TbZn", "fit": 1}, "method": "One abrupt interface between two stoichiometric slabs in vacuum, at 0 K, with the film strained to the substrate. Indices are on the axes of each space group's standard setting. Each crystal was relaxed beforehand in r²SCAN+rVV10 in VASP. The learned potential PET-MAD ranked its faces and endings, and with D3 chose the arrangement, and but for magnetic metals and some other magnets set the film's thinning and inner displacements and each slab's far face, which DFT holds as they are. r²SCAN+rVV10 in our DFT code (PAW, 480 eV, dipole correction) relaxed up to 6 Å on each side of the interface, and the same atoms of each slab alone, for up to three pairs of endings. The values are those of the pair with the highest work of separation less the cost of its two cuts, which is the potential's. Band edges are those of the unstrained bulk crystals in HSE06, plus any spin–orbit shift, lined up by the atoms' potentials in each slab's middle, and followed to the interface along any field there. The spin–orbit shifts of SnS are from r²SCAN in VASP.", "check_against_measurements": {"summary": "The barriers were compared with published measurements on 249 pairs, whatever face was measured and with a pair's two barriers related by its measured gap, and were 0.45 eV off for electrons and 0.53 for holes (root mean square), with the largest misses on wide gaps. Their differences between two substrates under one metal beat predicting none, though for electrons only narrowly without the gaps of over 5 eV, but those between two metals on one substrate didn't: they were 0.44 eV off against 0.38, though 70% of those measured at 0.2 eV or more had the right sign. The works were compared with those of 62 pairs, mostly from liquid drops on ceramics or glass and then raised by 28% (the median by which the solid metals' calculated surface energies exceed their liquids' measured surface tensions), and were 0.76 J/m² too high on average, most of all on nitrides, SiC and diamond, and their differences were worse than predicting none (1.04 against 0.54 J/m²). The dipole is unchecked. Where two metals' barriers were calculated to differ by 0.65 eV or more, the measured difference was typically a third of that, so a ranking of metals is the calculation's, and may not hold in real contacts. The 25 electron barriers that were calculated at 0.6 eV or less, with 1.5 eV or more for holes, were 0.5 eV too low on average. About a fifth of the library was added after this comparison: most of its magnets, ordered alloys and semimetals, every crystal of over 24 atoms, and those with Pr, Nd or a noble gas. Eleven electron barriers with those metals, seven of them Cr's, were then 0.77 eV off, or 0.43 without Cr on BN, which was 2.2 eV too low. Three more were stopped unfinished.", "properties": {"electron barrier": {"bar": "missed, with an error in a change of substrate of 0.63 eV, against a bar of 0.40 and 1.31 for predicting no change", "least_change_taken_as_resolved": "0.65 eV"}, "hole barrier": {"bar": "missed, with an error in a change of substrate of 0.80 eV, against a bar of 0.40 and 1.71 for predicting no change", "least_change_taken_as_resolved": "0.8 eV"}}, "failed": {"a barrier's change between two metals on one substrate": "an error of 0.44 eV, against a bar of 0.40 and 0.38 for predicting no change", "work of separation": "an error in a change of 1.04 J/m², against a bar of 0.45 and 0.54 for predicting no change"}}, "known_limit": "Against measurements of liquid metals on crystals with a gap, this method's works of separation did worse than predicting no change. They are those of ideal, clean faces, and can be many times the measured ones, above all on diamond, SiC and nitrides. Where our DFT code holds a lanthanide's 4f shell in the core, it uses pslibrary's PAW files with an added f projector. That projector was set by agreement with VASP, so a repeat in VASP isn't wholly independent.", "warnings": ["The 4f electrons of Tb are held in the core, as for a trivalent atom, by pslibrary's PAW files with an added f projector that was set by agreement with VASP.", "Nothing tests how far the two crystals would react in time, or whether this interface could be grown. Other faces, endings or oxygen contents can give very different values."], "caution": "Some of these results are doubtful; see the notes after them.", "substrate": {"formula": "SnS", "space_group": "Pnma", "lattice_lengths_A": [11.164, 3.962, 4.426], "face": "(100)", "cells_in_the_ending": 1, "outer_planes_before_relaxing": "Sn, S at 0.3 Å, S at 2.6 Å, Sn at 2.9 Å", "on_the_relaxed_bare_face": "each element's outermost atom lies at a depth of 0.0 Å for Sn and 0.4 Å for S", "hse06_gap_eV": 1.13, "r2scan_rvv10_gap_without_spin_orbit_coupling_eV": 1.05, "spin_orbit_coupling_included": true, "bare_ionisation_energy_eV": 4.7, "bare_electron_affinity_eV": 3.57}, "film": {"formula": "TbZn", "space_group": "Pm-3m", "lattice_lengths_A": [3.546, 3.546, 3.546], "face": "(110)", "cells_in_the_ending": 1, "outer_planes_before_relaxing": "TbZn, TbZn at 2.5 Å", "on_the_relaxed_bare_face": "each element's outermost atom lies at a depth of 0.0 Å for Tb and 0.0 Å for Zn", "note": "The lattice lengths are the unstrained crystal's, and the bare levels the strained film's.", "bare_work_function_eV": 3.73}, "fit": "4 cells of TbZn(110) on 4 of SnS(100), with [1-11] along [011], in 70.1 Å² and 104 atoms; the film is strained by +3.3% and −4.5% in the plane and +0.6% along its normal", "values": {"electron_barrier_eV": 0.16, "hole_barrier_eV": 0.97, "work_of_separation_J_per_m2": 1.7, "shortest_distance_across_A": 2.53, "interface_dipole_eV": 0.0}, "standard_errors": {}, "definitions": {"electron_barrier_eV": "The substrate's conduction edge less the Fermi level.", "hole_barrier_eV": "The Fermi level less the substrate's valence edge.", "work_of_separation_J_per_m2": "The energy to part the interface into two relaxed slabs, with the film still strained.", "shortest_distance_across_A": "The shortest distance between an atom of the substrate and one of the film.", "interface_dipole_eV": "How far joining raises the film's levels against the substrate's, from where a common vacuum level puts them."}, "search": ["the learned potential PET-MAD, with D3's dispersion, relaxed 32 placings, and has a work of separation of 1.69 J/m² for this one", "SnS ends, before relaxing and in one cell of its face, in Sn, S at 0.3 Å, S at 2.6 Å, Sn at 2.9 Å", "TbZn ends, before relaxing and in one cell of its face, in TbZn, TbZn at 2.5 Å", "the potential has no spin, and was given Y in place of Tb"], "other_endings": [], "bonding": "shortest distance across 2.53 Å (Zn–S, the film's atom first); contacts within 1.17 times their covalent radii and 0.7 Å of both atoms' shortest: Zn–S 2.9 per nm² at 2.53–2.56 Å, Tb–S 10.0 per nm² at 2.69–2.79 Å, Zn–Sn 4.3 per nm² at 2.83–3.01 Å, Tb–Sn 7.1 per nm² at 3.08–3.31 Å", "structure": {"cell_A": [[3.962, 4.426, 0.0], [-7.924, 8.852, 0.0], [0.0, 0.0, 46.08]], "symbols": "Sn S S Sn Sn S S Sn Sn S S Sn Sn S S Sn Sn S S Sn Sn S S Sn Sn S S Sn Sn S S Sn Sn S S Sn Sn S S Sn Sn S S Sn Sn S S Sn Sn S S Sn Sn S S Sn Sn S S Sn Sn S S Sn Tb Zn Tb Zn Tb Zn Tb Zn Tb Zn Tb Zn Tb Zn Tb Zn Tb Zn Tb Zn Tb Zn Tb Zn Tb Zn Tb Zn Tb Zn Tb Zn Tb Zn Tb Zn Tb Zn Tb Zn", "substrate_atoms": 64, "positions_from_the_learned_potential_A": [[-1.0, 8.39, 6.93], [-2.98, 6.66, 7.3], [-1.0, 8.86, 9.5], [-2.98, 6.16, 9.85], [-0.99, 7.2, 12.54], [-2.97, 4.5, 12.89], [-0.99, 6.71, 15.13], [-2.97, 4.98, 15.48], [-0.99, 8.3, 18.13], [-2.97, 6.57, 18.47], [-0.99, 8.78, 20.72], [-2.97, 6.08, 21.06], [-0.99, 7.36, 23.47], [-3.01, 4.64, 23.9], [-1.05, 6.71, 26.15], [-2.71, 4.82, 26.46], [-4.96, 8.39, 6.93], [-2.98, 11.09, 7.3], [-4.96, 8.86, 9.5], [-2.98, 10.59, 9.85], [-4.95, 7.2, 12.54], [-2.97, 8.92, 12.89], [-4.95, 6.71, 15.13], [-2.97, 9.41, 15.48], [-4.95, 8.3, 18.13], [-2.97, 11.0, 18.47], [-4.95, 8.78, 20.72], [-2.97, 10.51, 21.06], [-4.91, 7.47, 23.9], [-2.9, 9.09, 23.93], [-4.56, 7.57, 26.79], [-2.34, 8.93, 26.74], [2.97, 3.97, 6.93], [0.99, 2.23, 7.3], [2.96, 4.43, 9.5], [0.98, 1.74, 9.85], [-4.95, 11.62, 12.54], [-6.93, 8.92, 12.89], [-4.95, 11.13, 15.13], [-6.93, 9.41, 15.48], [2.97, 3.87, 18.13], [0.99, 2.14, 18.47], [2.97, 4.36, 20.72], [0.99, 1.66, 21.06], [-5.01, 11.95, 23.29], [-7.03, 9.08, 24.15], [-4.64, 11.06, 27.25], [-7.33, 8.84, 26.82], [-1.0, 3.97, 6.93], [0.99, 6.66, 7.3], [-1.0, 4.43, 9.5], [0.98, 6.16, 9.85], [-0.99, 2.77, 12.54], [0.99, 4.5, 12.89], [-0.99, 2.28, 15.13], [0.99, 4.98, 15.48], [-0.99, 3.87, 18.13], [0.99, 6.57, 18.47], [-0.99, 4.36, 20.72], [0.99, 6.08, 21.06], [-0.85, 2.96, 23.74], [1.04, 4.67, 23.86], [2.09, 5.4, 27.16], [-0.4, 3.15, 26.78], [-4.18, 5.9, 39.15], [-2.21, 8.11, 39.1], [-1.71, 6.45, 36.63], [-4.68, 7.56, 36.68], [-4.19, 5.9, 34.12], [-2.21, 8.11, 34.12], [-1.74, 6.38, 31.6], [-4.53, 7.64, 31.57], [-4.24, 5.89, 28.94], [-2.27, 8.21, 29.48], [-5.18, 9.22, 39.15], [-3.2, 11.43, 39.1], [-2.7, 9.77, 36.63], [-5.67, 10.88, 36.68], [-5.18, 9.22, 34.12], [-3.2, 11.43, 34.12], [-2.59, 9.87, 31.71], [-5.5, 10.82, 31.56], [-5.19, 9.14, 29.03], [-3.29, 11.36, 29.35], [1.76, 3.68, 39.15], [-0.23, 1.47, 39.1], [-7.65, 8.67, 36.63], [1.27, 5.35, 36.68], [1.76, 3.69, 34.12], [-0.22, 1.47, 34.12], [-7.67, 8.74, 31.62], [1.21, 5.5, 31.37], [1.68, 3.55, 29.07], [-0.58, 1.59, 29.31], [0.77, 7.0, 39.15], [-1.22, 4.79, 39.1], [-0.72, 3.13, 36.63], [-3.69, 4.24, 36.68], [0.77, 7.01, 34.12], [-1.22, 4.79, 34.12], [-0.68, 3.14, 31.73], [0.32, 8.48, 31.35], [0.33, 6.88, 28.55], [-1.39, 4.47, 29.28]], "relaxed_positions_A": [[-1.0, 8.39, 6.93], [-2.98, 6.66, 7.3], [-1.0, 8.86, 9.5], [-2.98, 6.16, 9.85], [-0.99, 7.2, 12.54], [-2.97, 4.5, 12.89], [-0.99, 6.71, 15.13], [-2.97, 4.98, 15.48], [-0.99, 8.3, 18.13], [-2.97, 6.57, 18.47], [-0.99, 8.78, 20.72], [-2.97, 6.08, 21.06], [-1.04, 7.36, 23.44], [-3.05, 4.63, 23.94], [-1.03, 6.72, 26.09], [-2.66, 4.83, 26.48], [-4.96, 8.39, 6.93], [-2.98, 11.09, 7.3], [-4.96, 8.86, 9.5], [-2.98, 10.59, 9.85], [-4.95, 7.2, 12.54], [-2.97, 8.92, 12.89], [-4.95, 6.71, 15.13], [-2.97, 9.41, 15.48], [-4.95, 8.3, 18.13], [-2.97, 11.0, 18.47], [-4.95, 8.78, 20.72], [-2.97, 10.51, 21.06], [-4.93, 7.39, 24.03], [-2.97, 9.02, 23.91], [-4.46, 7.59, 26.83], [-2.28, 8.96, 26.77], [2.97, 3.97, 6.93], [0.99, 2.23, 7.3], [2.96, 4.43, 9.5], [0.98, 1.74, 9.85], [-4.95, 11.62, 12.54], [-6.93, 8.92, 12.89], [-4.95, 11.13, 15.13], [-6.93, 9.41, 15.48], [2.97, 3.87, 18.13], [0.99, 2.14, 18.47], [2.97, 4.36, 20.72], [0.99, 1.66, 21.06], [-5.0, 11.96, 23.32], [-7.02, 9.06, 24.19], [-4.65, 11.07, 27.24], [-7.38, 8.93, 26.84], [-1.0, 3.97, 6.93], [0.99, 6.66, 7.3], [-1.0, 4.43, 9.5], [0.98, 6.16, 9.85], [-0.99, 2.77, 12.54], [0.99, 4.5, 12.89], [-0.99, 2.28, 15.13], [0.99, 4.98, 15.48], [-0.99, 3.87, 18.13], [0.99, 6.57, 18.47], [-0.99, 4.36, 20.72], [0.99, 6.08, 21.06], [-0.89, 2.96, 23.8], [1.04, 4.67, 23.87], [2.06, 5.41, 27.18], [-0.34, 3.21, 26.79], [-4.16, 5.89, 39.19], [-2.18, 8.11, 39.15], [-1.69, 6.45, 36.68], [-4.65, 7.55, 36.73], [-4.16, 5.89, 34.17], [-2.18, 8.11, 34.17], [-1.77, 6.38, 31.64], [-4.5, 7.73, 31.58], [-4.29, 5.89, 28.97], [-2.34, 8.22, 29.5], [-5.15, 9.21, 39.19], [-3.18, 11.42, 39.15], [-2.68, 9.77, 36.68], [-5.64, 10.87, 36.73], [-5.15, 9.21, 34.17], [-3.17, 11.43, 34.17], [-2.49, 9.9, 31.77], [-5.4, 10.77, 31.58], [-5.22, 9.13, 29.03], [-3.29, 11.28, 29.36], [1.78, 3.68, 39.19], [-0.2, 1.47, 39.15], [-7.63, 8.66, 36.68], [1.29, 5.34, 36.73], [1.78, 3.68, 34.17], [-0.2, 1.47, 34.17], [-7.64, 8.75, 31.65], [1.18, 5.55, 31.33], [1.69, 3.54, 29.09], [-0.66, 1.62, 29.33], [0.79, 7.0, 39.19], [-1.19, 4.79, 39.15], [-0.7, 3.13, 36.68], [-3.66, 4.23, 36.73], [0.79, 7.0, 34.17], [-1.19, 4.79, 34.17], [-0.65, 3.11, 31.78], [0.34, 8.4, 31.33], [0.26, 6.87, 28.53], [-1.37, 4.45, 29.32]], "largest_force_eV_per_A": 0.036}, "notes_on_the_results": {"warnings": ["The joined cell has rearranged, moving an atom of Sn in SnS by 2.2 Å, and another search could end elsewhere.", "The comparison with measurements had no search of the whole zone, and took every spin–orbit shift from r²SCAN, so it doesn't test how the edges of SnS are found here."]}, "run_times": ["structure search with the learned potential PET-MAD and D3 (104 atoms): 153 s on 16 vCPUs (AMD EPYC).", "r²SCAN+rVV10 potentials and edges of a bulk crystal in our DFT code (8 atoms): 8 s on 16 vCPUs (Intel Xeon).", "HSE06 band edges of a bulk crystal in our DFT code (8 atoms): 20 s on 16 vCPUs (Intel Xeon).", "r²SCAN+rVV10 relaxation of a slab in our DFT code, 3 runs (40 to 104 atoms): 35 to 270 s each on 16 vCPUs (AMD EPYC, Intel Xeon).", "r²SCAN+rVV10 single point of a slab in our DFT code, 3 runs (40 to 104 atoms): 37 to 265 s each on 16 vCPUs (AMD EPYC, Intel Xeon).", "HSE06 band edges of SnS, at listed points and over the zone, in our DFT code (8 atoms): 13 s on 16 vCPUs (AMD EPYC)."]}